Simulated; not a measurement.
{"series": "Diffusion of Zr in place of Rh, with one Rh vacancy, along grain boundaries of RhAl (CsCl type)", "what_changes": "the boundary", "about": "These values are gathered from the members' own records, and the series may have further members that aren't given here. A pair of members is compared in the methods that have both. The methods disagree on it if two put it in opposite orders, each by more than any stated margin, and it's otherwise too close to tell if one is within that margin. Signs are counted likewise. A percentage is null where the mean size is within the margin. Agreement between methods doesn't show that they're right.", "quantities": [{"quantity": "migration barrier in the easiest direction, in eV", "methods_and_checks": ["r²SCAN forms and saddles in the DFT code, from a learned potential's search, with the other methods as single points on those structures, scaled to their own lattices. They're at 0 K, with one defect in a small periodic cell. Each migration barrier counts from the lowest state in its own cell, so a boundary that binds the mover can have a higher one than the crystal and still carry more. A migration barrier leaves out the cost of forming the defect. Antisites weren't sought beside a guest, while one of the host's own defects stands for any small group that was found with that atom less or more. Too few measurements could be compared to pass or fail our migration barriers in conducting compounds. The mean error of r²SCAN was 1.56 eV for 3 loosely measured activation energies of guests in films of TiN (205% of their size, with all of ours too high). Such measurements disagree widely, and a film may have open gaps between its grains."], "members": [{"member": "Σ3 (112)[1-10] symmetric tilt boundary", "note": "For Zr in place of Rh, with one Rh vacancy, at the boundary: in this narrow cell it can travel through its periodic image, by a closed row of displaced atoms or by leaving a part of itself behind, which is no lone defect's route. Such forms, and the hops whose proposed paths do so, were set aside. For Zr in place of Rh, with one Rh vacancy, at the boundary: its route along [1-10] passes a form with an atom on another element's site, and such routes weren't sought systematically.", "r²SCAN": 3.3, "PBEsol": 3.22, "RPBE": 2.88}, {"member": "Σ5 (310)[001] symmetric tilt boundary", "r²SCAN": 2.12, "PBEsol": 2.06, "RPBE": 1.82}, {"member": "Σ3 (111)[1-10] symmetric tilt boundary", "note": "For Zr in place of Rh, with one Rh vacancy, at the boundary: its route along [1-10] passes a form with an atom on another element's site, and such routes weren't sought systematically.", "r²SCAN": 2.76, "PBEsol": 2.77, "RPBE": 2.39}], "agreement": {"margin": 0.05, "all methods": {"on_each_member's_sign": {"agree": 3, "disagree": 0}, "on_each_pair's_order": {"agree": 3, "disagree": 0}}, "PBEsol against r²SCAN": {"on_each_member's_sign": {"agree": 3, "disagree": 0}, "on_each_pair's_order": {"agree": 3, "disagree": 0}, "mean_difference": -0.0433, "mean_absolute_difference_as_percent_of_the_mean_size": 1.8, "mean_absolute_difference_in_changes_between_members_as_percent_of_their_mean_size": 7.6}, "RPBE against r²SCAN": {"on_each_member's_sign": {"agree": 3, "disagree": 0}, "on_each_pair's_order": {"agree": 3, "disagree": 0}, "mean_difference": -0.363, "mean_absolute_difference_as_percent_of_the_mean_size": 13.3, "mean_absolute_difference_in_changes_between_members_as_percent_of_their_mean_size": 10.2}}}, {"quantity": "segregation energy of the lowest state, in eV (negative where it's bound)", "methods_and_checks": ["r²SCAN forms and saddles in the DFT code, from a learned potential's search, with the other methods as single points on those structures, scaled to their own lattices. They're at 0 K, with one defect in a small periodic cell. Each migration barrier counts from the lowest state in its own cell, so a boundary that binds the mover can have a higher one than the crystal and still carry more. A migration barrier leaves out the cost of forming the defect. Antisites weren't sought beside a guest, while one of the host's own defects stands for any small group that was found with that atom less or more. Too few measurements could be compared to pass or fail our migration barriers in conducting compounds. The mean error of r²SCAN was 1.56 eV for 3 loosely measured activation energies of guests in films of TiN (205% of their size, with all of ours too high). Such measurements disagree widely, and a film may have open gaps between its grains. The perfect crystal's energy, from which a segregation energy counts, is corrected to a cell of 432 sites, by r²SCAN's change there, in every method. "], "members": [{"member": "Σ3 (112)[1-10] symmetric tilt boundary", "note": "For Zr in place of Rh, with one Rh vacancy, at the boundary: in this narrow cell it can travel through its periodic image, by a closed row of displaced atoms or by leaving a part of itself behind, which is no lone defect's route. Such forms, and the hops whose proposed paths do so, were set aside. For Zr in place of Rh, with one Rh vacancy, at the boundary: its route along [1-10] passes a form with an atom on another element's site, and such routes weren't sought systematically.", "r²SCAN": -1.52, "PBEsol": -1.36, "RPBE": -1.25}, {"member": "Σ5 (310)[001] symmetric tilt boundary", "r²SCAN": -3.21, "PBEsol": -3.1, "RPBE": -2.78}, {"member": "Σ3 (111)[1-10] symmetric tilt boundary", "note": "For Zr in place of Rh, with one Rh vacancy, at the boundary: its route along [1-10] passes a form with an atom on another element's site, and such routes weren't sought systematically.", "r²SCAN": -2.89, "PBEsol": -2.88, "RPBE": -2.5}], "agreement": {"margin": 0.05, "all methods": {"on_each_member's_sign": {"agree": 3, "disagree": 0}, "on_each_pair's_order": {"agree": 3, "disagree": 0}}, "PBEsol against r²SCAN": {"on_each_member's_sign": {"agree": 3, "disagree": 0}, "on_each_pair's_order": {"agree": 3, "disagree": 0}, "mean_difference": 0.0933, "mean_absolute_difference_as_percent_of_the_mean_size": 3.7, "mean_absolute_difference_in_changes_between_members_as_percent_of_their_mean_size": 8.9}, "RPBE against r²SCAN": {"on_each_member's_sign": {"agree": 3, "disagree": 0}, "on_each_pair's_order": {"agree": 3, "disagree": 0}, "mean_difference": 0.363, "mean_absolute_difference_as_percent_of_the_mean_size": 14.3, "mean_absolute_difference_in_changes_between_members_as_percent_of_their_mean_size": 9.5}}}, {"quantity": "migration barrier in the easiest direction less the perfect crystal's, in eV", "methods_and_checks": ["r²SCAN forms and saddles in the DFT code, from a learned potential's search, with the other methods as single points on those structures, scaled to their own lattices. They're at 0 K, with one defect in a small periodic cell. Each migration barrier counts from the lowest state in its own cell, so a boundary that binds the mover can have a higher one than the crystal and still carry more. A migration barrier leaves out the cost of forming the defect. Antisites weren't sought beside a guest, while one of the host's own defects stands for any small group that was found with that atom less or more. Too few measurements could be compared to pass or fail our migration barriers in conducting compounds. The mean error of r²SCAN was 1.56 eV for 3 loosely measured activation energies of guests in films of TiN (205% of their size, with all of ours too high). Such measurements disagree widely, and a film may have open gaps between its grains."], "members": [{"member": "Σ3 (112)[1-10] symmetric tilt boundary", "note": "For Zr in place of Rh, with one Rh vacancy, at the boundary: in this narrow cell it can travel through its periodic image, by a closed row of displaced atoms or by leaving a part of itself behind, which is no lone defect's route. Such forms, and the hops whose proposed paths do so, were set aside. For Zr in place of Rh, with one Rh vacancy, at the boundary: its route along [1-10] passes a form with an atom on another element's site, and such routes weren't sought systematically.", "r²SCAN": -0.62, "PBEsol": -0.62, "RPBE": -0.59}, {"member": "Σ5 (310)[001] symmetric tilt boundary", "r²SCAN": -1.81, "PBEsol": -1.77, "RPBE": -1.65}, {"member": "Σ3 (111)[1-10] symmetric tilt boundary", "note": "For Zr in place of Rh, with one Rh vacancy, at the boundary: its route along [1-10] passes a form with an atom on another element's site, and such routes weren't sought systematically.", "r²SCAN": -1.16, "PBEsol": -1.07, "RPBE": -1.08}], "agreement": {"margin": 0.05, "all methods": {"on_each_member's_sign": {"agree": 3, "disagree": 0}, "on_each_pair's_order": {"agree": 3, "disagree": 0}}, "PBEsol against r²SCAN": {"on_each_member's_sign": {"agree": 3, "disagree": 0}, "on_each_pair's_order": {"agree": 3, "disagree": 0}, "mean_difference": 0.0433, "mean_absolute_difference_as_percent_of_the_mean_size": 3.6, "mean_absolute_difference_in_changes_between_members_as_percent_of_their_mean_size": 7.6}, "RPBE against r²SCAN": {"on_each_member's_sign": {"agree": 3, "disagree": 0}, "on_each_pair's_order": {"agree": 3, "disagree": 0}, "mean_difference": 0.09, "mean_absolute_difference_as_percent_of_the_mean_size": 7.5, "mean_absolute_difference_in_changes_between_members_as_percent_of_their_mean_size": 10.9}}}, {"quantity": "activation energy of that mover's dilute flux in the easiest direction less the perfect crystal's, in eV (with the segregation energy counted)", "methods_and_checks": ["r²SCAN forms and saddles in the DFT code, from a learned potential's search, with the other methods as single points on those structures, scaled to their own lattices. They're at 0 K, with one defect in a small periodic cell. Each migration barrier counts from the lowest state in its own cell, so a boundary that binds the mover can have a higher one than the crystal and still carry more. A migration barrier leaves out the cost of forming the defect. Antisites weren't sought beside a guest, while one of the host's own defects stands for any small group that was found with that atom less or more. Too few measurements could be compared to pass or fail our migration barriers in conducting compounds. The mean error of r²SCAN was 1.56 eV for 3 loosely measured activation energies of guests in films of TiN (205% of their size, with all of ours too high). Such measurements disagree widely, and a film may have open gaps between its grains. The perfect crystal's energy, from which a segregation energy counts, is corrected to a cell of 432 sites, by r²SCAN's change there, in every method. "], "members": [{"member": "Σ3 (112)[1-10] symmetric tilt boundary", "note": "For Zr in place of Rh, with one Rh vacancy, at the boundary: in this narrow cell it can travel through its periodic image, by a closed row of displaced atoms or by leaving a part of itself behind, which is no lone defect's route. Such forms, and the hops whose proposed paths do so, were set aside. For Zr in place of Rh, with one Rh vacancy, at the boundary: its route along [1-10] passes a form with an atom on another element's site, and such routes weren't sought systematically.", "r²SCAN": -2.14, "PBEsol": -1.98, "RPBE": -1.83}, {"member": "Σ5 (310)[001] symmetric tilt boundary", "r²SCAN": -5.02, "PBEsol": -4.88, "RPBE": -4.43}, {"member": "Σ3 (111)[1-10] symmetric tilt boundary", "note": "For Zr in place of Rh, with one Rh vacancy, at the boundary: its route along [1-10] passes a form with an atom on another element's site, and such routes weren't sought systematically.", "r²SCAN": -4.06, "PBEsol": -3.95, "RPBE": -3.57}], "agreement": {"margin": 0.05, "all methods": {"on_each_member's_sign": {"agree": 3, "disagree": 0}, "on_each_pair's_order": {"agree": 3, "disagree": 0}}, "PBEsol against r²SCAN": {"on_each_member's_sign": {"agree": 3, "disagree": 0}, "on_each_pair's_order": {"agree": 3, "disagree": 0}, "mean_difference": 0.137, "mean_absolute_difference_as_percent_of_the_mean_size": 3.7, "mean_absolute_difference_in_changes_between_members_as_percent_of_their_mean_size": 1.7}, "RPBE against r²SCAN": {"on_each_member's_sign": {"agree": 3, "disagree": 0}, "on_each_pair's_order": {"agree": 3, "disagree": 0}, "mean_difference": 0.463, "mean_absolute_difference_as_percent_of_the_mean_size": 12.4, "mean_absolute_difference_in_changes_between_members_as_percent_of_their_mean_size": 9.7}}}]}